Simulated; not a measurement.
{"material": "Fm-3m PbS(100) on P3₁21 Te(10-10)", "family": "junctions of semiconductors and insulators", "design": {"substrate": "Te", "film": "PbS", "fit": 1}, "method": "One abrupt interface between two stoichiometric slabs in vacuum, at 0 K, with the film strained to the substrate. Indices are on the axes of each space group's standard setting. Each crystal was relaxed beforehand in r²SCAN+rVV10 in VASP. The learned potential PET-MAD ranked its faces and endings, and with D3 chose the arrangement, and but for magnetic metals and some other magnets set the film's thinning and inner displacements and each slab's far face, which DFT holds as they are. r²SCAN+rVV10 in our DFT code (PAW, 480 eV, dipole correction) relaxed up to 6 Å on each side of the interface, and the same atoms of each slab alone, for up to three pairs of endings. The values are those of the pair with the highest work of separation less the cost of its two cuts, which is the potential's less what the bare slabs gain in DFT. Band edges are those of the unstrained bulk crystals in HSE06, plus any spin–orbit shift, lined up by the atoms' potentials in each slab's middle, and followed to the interface along any field there. The spin–orbit shifts of Te and PbS are HSE06's own, on that build. They're how far the whole zone's edges move, against the mean potential, when the coupling is turned on.", "check_against_measurements": {"summary": "The valence offsets were compared with published measurements on 103 pairs, whatever face was measured, and the conduction offsets on 40, many of them derived from measured gaps. They were 0.91 and 0.93 eV off (root mean square). Half of the valence offsets were within 0.38 eV, but 19 missed by over 1 eV, and the worst by 3.9 eV. Sorted afterwards, those with a face that is said to be made neutral by a partly filled plane, or with a warning of a field, did no better than predicting no change, and those with a gap of over 6 eV were about 1.2 eV off. The work and the dipole are unchecked. About a fifth of the library was added after this comparison: most of its magnets, ordered alloys and semimetals, every crystal of over 24 atoms, and those with Pr, Nd or a noble gas.", "properties": {"valence offset": {"bar": "missed, with a mean error in a change of 0.92 eV, against a bar of 0.35 and 1.76 for predicting no change", "least_change_taken_as_resolved": "0.95 eV"}, "conduction offset": {"bar": "missed, with a mean error in a change of 0.70 eV, against a bar of 0.35 and 1.42 for predicting no change", "least_change_taken_as_resolved": "0.95 eV"}}}, "known_limit": "Our DFT code often warns that a k-mesh, which is shifted off Γ, lacks the crystal's symmetry. For 107 bulk crystals with that warning, the HSE06 gaps were within 0.1 eV of VASP's. Its effect on the slabs is untested.", "warnings": ["Nothing tests how far the two crystals would react in time, or whether this interface could be grown. Other faces, endings or oxygen contents can give very different values."], "caution": "Some of these results are doubtful; see the notes after them.", "substrate": {"formula": "Te", "space_group": "P3_121", "lattice_lengths_A": [4.467, 4.467, 5.95], "face": "(10-10)", "cells_in_the_ending": 1, "outer_planes_before_relaxing": "Te, Te at 1.0 Å, Te at 2.1 Å", "hse06_gap_eV": 0.36, "r2scan_rvv10_gap_without_spin_orbit_coupling_eV": 0.34, "spin_orbit_coupling_included": true, "bare_ionisation_energy_eV": 4.66, "bare_electron_affinity_eV": 4.31}, "film": {"formula": "PbS", "space_group": "Fm-3m", "lattice_lengths_A": [5.944, 5.944, 5.944], "face": "(100)", "cells_in_the_ending": 1, "outer_planes_before_relaxing": "PbS, PbS at 3.0 Å", "on_the_relaxed_bare_face": "each element's outermost atom lies at a depth of 0.0 Å for Pb and 0.0 Å for S", "note": "The lattice lengths are the unstrained crystal's, and the bare levels the strained film's.", "hse06_gap_eV": 0.3, "r2scan_rvv10_gap_without_spin_orbit_coupling_eV": 0.59, "spin_orbit_coupling_included": true, "bare_ionisation_energy_eV": 4.44, "bare_electron_affinity_eV": 4.14}, "fit": "6 cells of PbS(100) on 4 of Te(10-10), with [001] along [0001], in 106.3 Å² and 168 atoms; the film is strained by +0.2% and +0.1% in the plane and +0.2% along its normal", "values": {"valence_offset_eV": 0.06, "conduction_offset_eV": 0.01, "work_of_separation_J_per_m2": 0.36, "shortest_distance_across_A": 3.28, "interface_dipole_eV": -0.16, "alignment": "between types I and II, as the two conduction edges are nearly level"}, "standard_errors": {}, "definitions": {"valence_offset_eV": "The film's valence edge less the substrate's.", "conduction_offset_eV": "The film's conduction edge less the substrate's.", "work_of_separation_J_per_m2": "The energy to part the interface into two relaxed slabs, with the film still strained.", "shortest_distance_across_A": "The shortest distance between an atom of the substrate and one of the film.", "interface_dipole_eV": "How far joining raises the film's levels against the substrate's, from where a common vacuum level puts them."}, "search": ["the learned potential PET-MAD, with D3's dispersion, relaxed 32 placings, and has a work of separation of 0.36 J/m² for this one", "Te ends, before relaxing and in one cell of its face, in Te, Te at 1.0 Å, Te at 2.1 Å", "PbS ends, before relaxing and in one cell of its face, in PbS, PbS at 3.0 Å"], "other_endings": [], "bonding": "shortest distance across 3.28 Å (S–Te, the film's atom first); contacts within 1.17 times their covalent radii and 0.7 Å of both atoms' shortest: none", "structure": {"cell_A": [[0.0, 5.95, 0.0], [-17.866, 0.0, 0.0], [0.0, 0.0, 60.48]], "symbols": "Te Te Te Te Te Te Te Te Te Te Te Te Te Te Te Te Te Te Te Te Te Te Te Te Te Te Te Te Te Te Te Te Te Te Te Te Te Te Te Te Te Te Te Te Te Te Te Te Te Te Te Te Te Te Te Te Te Te Te Te Te Te Te Te Te Te Te Te Te Te Te Te Pb S Pb S Pb S Pb S Pb S Pb S Pb S Pb S Pb S Pb S Pb S Pb S Pb S Pb S Pb S Pb S Pb S Pb S Pb S Pb S Pb S Pb S Pb S Pb S Pb S Pb S Pb S Pb S Pb S Pb S Pb S Pb S Pb S Pb S Pb S Pb S Pb S Pb S Pb S Pb S Pb S Pb S Pb S Pb S Pb S Pb S Pb S Pb S", "substrate_atoms": 72, "positions_from_the_learned_potential_A": [[-10.65, 5.84, 7.61], [-12.33, 1.9, 8.52], [-10.58, 3.88, 9.63], [-12.83, 5.94, 11.53], [-10.12, 1.98, 12.54], [-12.81, 3.97, 13.57], [-10.57, 0.0, 15.38], [-12.35, 1.98, 16.41], [-10.57, 3.97, 17.43], [-12.81, 0.0, 19.25], [-10.12, 1.98, 20.28], [-12.81, 3.97, 21.3], [-10.57, 0.0, 23.12], [-12.35, 1.98, 24.14], [-10.59, 3.98, 25.16], [-12.84, 0.07, 27.02], [-10.1, 1.97, 28.09], [-12.73, 4.02, 29.0], [-6.18, 5.84, 7.61], [-7.86, 1.9, 8.52], [-6.12, 3.88, 9.63], [-8.36, 5.94, 11.53], [-5.65, 1.98, 12.54], [-8.34, 3.97, 13.57], [-6.11, 0.0, 15.38], [-7.88, 1.98, 16.41], [-6.11, 3.97, 17.43], [-8.34, 0.0, 19.25], [-5.65, 1.98, 20.28], [-8.34, 3.97, 21.3], [-6.11, 0.0, 23.12], [-7.88, 1.98, 24.14], [-6.1, 3.97, 25.15], [-8.32, 0.08, 26.98], [-5.73, 2.06, 28.13], [-8.47, 4.03, 29.02], [-1.72, 5.84, 7.61], [-3.4, 1.9, 8.52], [-1.65, 3.88, 9.63], [-3.89, 5.94, 11.53], [-1.18, 1.98, 12.54], [-3.87, 3.97, 13.57], [-1.64, 0.0, 15.38], [-3.42, 1.98, 16.41], [-1.64, 3.97, 17.43], [-3.87, 0.0, 19.25], [-1.18, 1.98, 20.28], [-3.87, 3.97, 21.3], [-1.64, 0.0, 23.12], [-3.42, 1.98, 24.14], [-1.67, 3.99, 25.16], [-3.89, 0.13, 27.1], [-1.18, 2.08, 28.23], [-4.08, 4.13, 29.12], [-15.12, 5.84, 7.61], [-16.8, 1.9, 8.52], [-15.05, 3.88, 9.63], [-17.29, 5.94, 11.53], [-14.58, 1.98, 12.54], [-17.27, 3.97, 13.57], [-15.04, 0.0, 15.38], [-16.82, 1.98, 16.41], [-15.04, 3.97, 17.43], [-17.27, 0.0, 19.25], [-14.58, 1.98, 20.28], [-17.27, 3.97, 21.3], [-15.04, 0.0, 23.12], [-16.82, 1.98, 24.14], [-15.09, 3.99, 25.17], [-17.32, 0.13, 27.08], [-14.54, 2.02, 28.18], [-17.29, 4.13, 29.09], [-14.27, 5.73, 52.87], [-14.26, 2.75, 52.83], [-14.26, 2.76, 50.06], [-14.26, 5.73, 50.1], [-14.27, 5.74, 46.95], [-14.27, 2.76, 46.95], [-14.27, 2.76, 43.97], [-14.27, 5.74, 43.97], [-14.27, 5.74, 41.0], [-14.27, 2.76, 41.0], [-14.27, 2.76, 38.02], [-14.27, 5.74, 38.02], [-14.26, 5.74, 34.91], [-14.27, 2.77, 34.9], [-14.27, 2.71, 32.04], [-14.32, 5.82, 32.17], [-2.36, 5.73, 52.87], [-2.35, 2.75, 52.83], [-2.35, 2.76, 50.06], [-2.35, 5.73, 50.1], [-2.36, 5.74, 46.95], [-2.36, 2.76, 46.95], [-2.36, 2.76, 43.97], [-2.36, 5.74, 43.97], [-2.36, 5.74, 41.0], [-2.36, 2.76, 41.0], [-2.36, 2.76, 38.02], [-2.36, 5.74, 38.02], [-2.37, 5.74, 34.91], [-2.35, 2.76, 34.88], [-2.32, 2.69, 32.04], [-2.4, 5.78, 32.14], [-17.25, 2.76, 52.87], [-17.24, 5.73, 52.83], [-17.24, 5.73, 50.06], [-17.24, 2.75, 50.1], [-17.25, 2.76, 46.95], [-17.25, 5.74, 46.95], [-17.25, 5.74, 43.97], [-17.25, 2.76, 43.97], [-17.25, 2.76, 41.0], [-17.25, 5.74, 41.0], [-17.25, 5.74, 38.02], [-17.25, 2.76, 38.02], [-17.24, 2.76, 34.95], [-17.26, 5.72, 34.96], [-17.23, 5.77, 32.12], [-17.24, 2.69, 32.17], [-8.31, 5.73, 52.87], [-8.3, 2.75, 52.83], [-8.31, 2.76, 50.06], [-8.31, 5.73, 50.1], [-8.31, 5.74, 46.95], [-8.31, 2.76, 46.95], [-8.31, 2.76, 43.97], [-8.31, 5.74, 43.97], [-8.31, 5.74, 41.0], [-8.31, 2.76, 41.0], [-8.31, 2.76, 38.02], [-8.31, 5.74, 38.02], [-8.31, 5.74, 34.93], [-8.31, 2.77, 34.94], [-8.29, 2.67, 32.12], [-8.33, 5.84, 32.17], [-5.34, 2.76, 52.87], [-5.33, 5.73, 52.83], [-5.33, 5.73, 50.06], [-5.33, 2.75, 50.1], [-5.33, 2.76, 46.95], [-5.33, 5.74, 46.95], [-5.33, 5.74, 43.97], [-5.33, 2.76, 43.97], [-5.33, 2.76, 41.0], [-5.33, 5.74, 41.0], [-5.33, 5.74, 38.02], [-5.33, 2.76, 38.02], [-5.32, 2.76, 34.93], [-5.34, 5.74, 34.91], [-5.31, 5.7, 32.03], [-5.33, 2.78, 32.18], [-11.29, 2.76, 52.87], [-11.28, 5.73, 52.83], [-11.29, 5.73, 50.06], [-11.28, 2.75, 50.1], [-11.29, 2.76, 46.95], [-11.29, 5.74, 46.95], [-11.29, 5.74, 43.97], [-11.29, 2.76, 43.97], [-11.29, 2.76, 41.0], [-11.29, 5.74, 41.0], [-11.29, 5.74, 38.02], [-11.29, 2.76, 38.02], [-11.3, 2.76, 34.91], [-11.29, 5.72, 34.85], [-11.24, 5.77, 32.02], [-11.29, 2.68, 32.15]], "relaxed_positions_A": [[-10.65, 5.84, 7.61], [-12.33, 1.9, 8.52], [-10.58, 3.88, 9.63], [-12.83, 5.94, 11.53], [-10.12, 1.98, 12.54], [-12.81, 3.97, 13.57], [-10.57, 0.0, 15.38], [-12.35, 1.98, 16.41], [-10.57, 3.97, 17.43], [-12.81, 0.0, 19.25], [-10.12, 1.98, 20.28], [-12.81, 3.97, 21.3], [-10.57, 0.0, 23.12], [-12.35, 1.98, 24.14], [-10.58, 3.97, 25.16], [-12.85, 0.02, 27.0], [-10.14, 1.97, 28.01], [-12.76, 3.97, 28.97], [-6.18, 5.84, 7.61], [-7.86, 1.9, 8.52], [-6.12, 3.88, 9.63], [-8.36, 5.94, 11.53], [-5.65, 1.98, 12.54], [-8.34, 3.97, 13.57], [-6.11, 0.0, 15.38], [-7.88, 1.98, 16.41], [-6.11, 3.97, 17.43], [-8.34, 0.0, 19.25], [-5.65, 1.98, 20.28], [-8.34, 3.97, 21.3], [-6.11, 0.0, 23.12], [-7.88, 1.98, 24.14], [-6.1, 3.97, 25.16], [-8.34, 0.04, 26.95], [-5.72, 2.02, 28.09], [-8.52, 4.04, 28.99], [-1.72, 5.84, 7.61], [-3.4, 1.9, 8.52], [-1.65, 3.88, 9.63], [-3.89, 5.94, 11.53], [-1.18, 1.98, 12.54], [-3.87, 3.97, 13.57], [-1.64, 0.0, 15.38], [-3.42, 1.98, 16.41], [-1.64, 3.97, 17.43], [-3.87, 0.0, 19.25], [-1.18, 1.98, 20.28], [-3.87, 3.97, 21.3], [-1.64, 0.0, 23.12], [-3.42, 1.98, 24.14], [-1.66, 3.98, 25.17], [-3.89, 0.08, 27.07], [-1.19, 2.0, 28.19], [-4.09, 4.09, 29.11], [-15.12, 5.84, 7.61], [-16.8, 1.9, 8.52], [-15.05, 3.88, 9.63], [-17.29, 5.94, 11.53], [-14.58, 1.98, 12.54], [-17.27, 3.97, 13.57], [-15.04, 0.0, 15.38], [-16.82, 1.98, 16.41], [-15.04, 3.97, 17.43], [-17.27, 0.0, 19.25], [-14.58, 1.98, 20.28], [-17.27, 3.97, 21.3], [-15.04, 0.0, 23.12], [-16.82, 1.98, 24.14], [-15.07, 3.97, 25.17], [-17.31, 0.04, 27.08], [-14.58, 1.98, 28.13], [-17.32, 4.03, 29.11], [-14.27, 5.74, 52.81], [-14.26, 2.76, 52.77], [-14.27, 2.77, 50.0], [-14.27, 5.74, 50.04], [-14.27, 5.74, 46.89], [-14.27, 2.77, 46.89], [-14.27, 2.77, 43.91], [-14.27, 5.74, 43.91], [-14.27, 5.74, 40.94], [-14.27, 2.77, 40.94], [-14.27, 2.77, 37.96], [-14.27, 5.74, 37.96], [-14.26, 5.74, 34.88], [-14.28, 2.79, 34.87], [-14.26, 2.72, 32.05], [-14.29, 5.81, 32.12], [-2.36, 5.74, 52.81], [-2.35, 2.76, 52.77], [-2.36, 2.77, 50.0], [-2.36, 5.74, 50.04], [-2.36, 5.74, 46.89], [-2.36, 2.77, 46.89], [-2.36, 2.77, 43.91], [-2.36, 5.74, 43.91], [-2.36, 5.74, 40.94], [-2.36, 2.77, 40.94], [-2.36, 2.77, 37.96], [-2.36, 5.74, 37.96], [-2.37, 5.73, 34.88], [-2.35, 2.77, 34.85], [-2.33, 2.7, 32.03], [-2.38, 5.78, 32.08], [-17.25, 2.77, 52.81], [-17.24, 5.73, 52.77], [-17.25, 5.74, 50.0], [-17.24, 2.76, 50.04], [-17.25, 2.77, 46.89], [-17.25, 5.74, 46.89], [-17.25, 5.74, 43.91], [-17.25, 2.77, 43.91], [-17.25, 2.77, 40.94], [-17.25, 5.74, 40.94], [-17.25, 5.74, 37.96], [-17.25, 2.77, 37.96], [-17.24, 2.78, 34.94], [-17.26, 5.72, 34.9], [-17.24, 5.8, 32.08], [-17.26, 2.71, 32.12], [-8.32, 5.74, 52.81], [-8.31, 2.76, 52.77], [-8.31, 2.77, 50.0], [-8.31, 5.74, 50.04], [-8.32, 5.74, 46.89], [-8.32, 2.77, 46.89], [-8.32, 2.77, 43.91], [-8.32, 5.74, 43.91], [-8.32, 5.74, 40.94], [-8.32, 2.77, 40.94], [-8.32, 2.77, 37.96], [-8.32, 5.74, 37.96], [-8.31, 5.73, 34.91], [-8.32, 2.8, 34.89], [-8.28, 2.67, 32.1], [-8.32, 5.82, 32.12], [-5.34, 2.77, 52.81], [-5.33, 5.73, 52.77], [-5.34, 5.74, 50.0], [-5.33, 2.76, 50.04], [-5.34, 2.77, 46.89], [-5.34, 5.74, 46.89], [-5.34, 5.74, 43.91], [-5.34, 2.77, 43.91], [-5.34, 2.77, 40.94], [-5.34, 5.74, 40.94], [-5.34, 5.74, 37.96], [-5.34, 2.77, 37.96], [-5.32, 2.77, 34.9], [-5.34, 5.73, 34.87], [-5.33, 5.74, 32.02], [-5.35, 2.76, 32.12], [-11.3, 2.77, 52.81], [-11.29, 5.73, 52.77], [-11.29, 5.74, 50.0], [-11.29, 2.76, 50.04], [-11.3, 2.77, 46.89], [-11.3, 5.74, 46.89], [-11.3, 5.74, 43.91], [-11.3, 2.77, 43.91], [-11.3, 2.77, 40.94], [-11.3, 5.74, 40.94], [-11.3, 5.74, 37.96], [-11.3, 2.77, 37.96], [-11.3, 2.77, 34.88], [-11.29, 5.72, 34.8], [-11.28, 5.77, 31.99], [-11.31, 2.71, 32.09]], "largest_force_eV_per_A": 0.021}, "notes_on_the_results": {"warnings": ["Spin–orbit coupling may close or invert PbS's gap, so its edges may be out by a few tenths of an eV.", "The comparison with measurements had no search of the whole zone, and took every spin–orbit shift from r²SCAN, so it doesn't test how the edges of Te and PbS are found here."]}, "run_times": ["structure search with the learned potential PET-MAD and D3 (168 atoms): 276 s on 16 vCPUs (AMD EPYC).", "r²SCAN+rVV10 potentials and edges of a bulk crystal in our DFT code, 2 runs (2 to 3 atoms): 4 to 5 s each on 16 vCPUs (AMD EPYC).", "HSE06 band edges of a bulk crystal in our DFT code, 2 runs (2 to 3 atoms): 7 to 8 s each on 16 vCPUs (AMD EPYC).", "r²SCAN+rVV10 relaxation of a slab in our DFT code, 3 runs (72 to 168 atoms): 181 to 1,085 s each on 16 vCPUs (Intel Xeon).", "r²SCAN+rVV10 single point of a slab in our DFT code, 3 runs (72 to 168 atoms): 67 to 328 s each on 16 vCPUs (AMD EPYC, Intel Xeon).", "HSE06 band edges of Te, at listed points and over the zone, in our DFT code (3 atoms): 18 s on 16 vCPUs (AMD EPYC).", "HSE06 band edges of Te over the zone, without and with spin–orbit coupling, each started from r²SCAN, in our DFT code (3 atoms): 130 s on 16 vCPUs (Intel Xeon).", "HSE06 band edges of PbS, at listed points and over the zone, in our DFT code (2 atoms): 9 s on 16 vCPUs (AMD EPYC).", "HSE06 band edges of PbS over the zone, without and with spin–orbit coupling, each started from r²SCAN, in our DFT code (2 atoms): 54 s on 16 vCPUs (Intel Xeon)."]}